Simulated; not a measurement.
{"series": "Reactions of Sc(Me-amd)Cp2 in the gas: exchange at Sc–Me-amd", "what_changes": "the other molecule", "about": "These values are gathered from the members' own records, and the series may have further members that aren't given here. A pair of members is compared in the methods that have both. The methods disagree on it if two put it in opposite orders, each by more than any stated margin, and it's otherwise too close to tell if one is within that margin. Signs are counted likewise. A percentage is null where the mean size is within the margin. Agreement between methods doesn't show that they're right.", "quantities": [{"quantity": "the reaction's enthalpy at 298 K, in kJ/mol", "methods_and_checks": ["Single points in def2-TZVPD in PySCF, on ωB97X-D3(BJ) structures (or in a few cases ωB97X-V's) that the learned potential OrbMol-v2 proposed, with harmonic thermal terms. Each is one reaction of free molecules in the gas, which was listed by rule, and the pair may react faster in another way. Against measurements on small molecules, ωB97M-V missed three of our five marks. Its reaction enthalpies are off by 7 kJ/mol on average (8%) in 27 cases with no transition metal, which passed, and by 20 (24%) in 14 with one, which missed. Its 16 rates of abstraction are off threefold on average, which passed. Its 12 other rates are off twentyfold, and their changes between like cases by 106%, which missed. The worst are its only two of transition metals: Ti(NMe2)4 with NH3 is ten million times too slow, for no known reason, and Fe(CO)4 with H2, which changes spin, 20,000 times too fast. Its 20 activation energies are off by 7 kJ/mol (42%), which missed. In that order CCSD(T), which lacks that Ti case, is off by 6%, 16%, elevenfold, eightfold and 21%. Four more cases have no calculated rate. Nearly all the rates are of silanes and germanes, and none is of Mo, W, Ru, Rh or Ir, nor of an exchange between centres, a silylation, an addition to an oxo or a transfer of O."], "members": [{"member": "Sc(Me-amd)Cp2 + Al(CH3)3 → Sc(CH3)Cp2 + Al(Me-amd)(CH3)2 (Me-amd is N,N'-dimethylacetamidinate, C4H9N2) (Cp is cyclopentadienyl, C5H5)", "note": "Its own record has doubts.", "ωB97M-V": 26.0, "PW6B95-D3(BJ)": 24.2, "PBE0-D3(BJ)": 24.3, "r²SCAN-D4": 25.2}, {"member": "Sc(Me-amd)Cp2 + AlCl3 → ScCp2Cl + Al(Me-amd)Cl2 (Me-amd is N,N'-dimethylacetamidinate, C4H9N2) (Cp is cyclopentadienyl, C5H5)", "ωB97M-V": -85.1, "PW6B95-D3(BJ)": -90.5, "PBE0-D3(BJ)": -91.3, "r²SCAN-D4": -86.7}, {"member": "Sc(Me-amd)Cp2 + AlH3 → ScHCp2 + AlH2(Me-amd) (Me-amd is N,N'-dimethylacetamidinate, C4H9N2) (Cp is cyclopentadienyl, C5H5)", "note": "Its own record has doubts.", "ωB97M-V": 1.9, "PW6B95-D3(BJ)": 0.7, "PBE0-D3(BJ)": -1.1, "r²SCAN-D4": 1.2}, {"member": "Sc(Me-amd)Cp2 + BH3 → ScHCp2 + BH2N(C(CH3)(NCH3))(CH3) (Me-amd is N,N'-dimethylacetamidinate, C4H9N2) (Cp is cyclopentadienyl, C5H5)", "note": "Its own record has doubts.", "ωB97M-V": 55.7, "PW6B95-D3(BJ)": 46.4, "PBE0-D3(BJ)": 40.7, "r²SCAN-D4": 54.6}, {"member": "Sc(Me-amd)Cp2 + CH3OH → Sc(CH3O)Cp2 + HMe-amd (Me-amd is N,N'-dimethylacetamidinate, C4H9N2) (Cp is cyclopentadienyl, C5H5)", "note": "Its own record has doubts.", "ωB97M-V": 35.0, "PW6B95-D3(BJ)": 33.2, "PBE0-D3(BJ)": 35.2, "r²SCAN-D4": 29.7}, {"member": "Sc(Me-amd)Cp2 + HCOOH → Sc(HCOO)Cp2 + HMe-amd (Me-amd is N,N'-dimethylacetamidinate, C4H9N2) (Cp is cyclopentadienyl, C5H5)", "ωB97M-V": -48.8, "PW6B95-D3(BJ)": -49.0, "PBE0-D3(BJ)": -43.4, "r²SCAN-D4": -51.1}, {"member": "Sc(Me-amd)Cp2 + HCl → ScCp2Cl + HMe-amd (Me-amd is N,N'-dimethylacetamidinate, C4H9N2) (Cp is cyclopentadienyl, C5H5)", "note": "Its own record has doubts.", "ωB97M-V": -17.1, "PW6B95-D3(BJ)": -20.1, "PBE0-D3(BJ)": -20.8, "r²SCAN-D4": -18.1}, {"member": "Sc(Me-amd)Cp2 + HI → ScCp2I + HMe-amd (Me-amd is N,N'-dimethylacetamidinate, C4H9N2) (Cp is cyclopentadienyl, C5H5)", "note": "Its own record has doubts.", "ωB97M-V": -14.6, "PW6B95-D3(BJ)": -20.4, "PBE0-D3(BJ)": -23.0, "r²SCAN-D4": -13.4}, {"member": "Sc(Me-amd)Cp2 + N2H4 → Sc(NH2NH)Cp2 + HMe-amd (Me-amd is N,N'-dimethylacetamidinate, C4H9N2) (Cp is cyclopentadienyl, C5H5)", "note": "Its own record has doubts.", "ωB97M-V": 66.7, "PW6B95-D3(BJ)": 64.6, "PBE0-D3(BJ)": 66.6, "r²SCAN-D4": 60.2}, {"member": "Sc(Me-amd)Cp2 + Si2H6 → Sc(SiH3)Cp2 + SiH3N(C(CH3)(NCH3))(CH3) (Me-amd is N,N'-dimethylacetamidinate, C4H9N2) (Cp is cyclopentadienyl, C5H5)", "note": "Its own record has doubts.", "ωB97M-V": 126.5, "PW6B95-D3(BJ)": 128.3, "PBE0-D3(BJ)": 128.3, "r²SCAN-D4": 139.4}, {"member": "Sc(Me-amd)Cp2 + Si2H6 → ScHCp2 + CH3NC(CH3)N(CH3)SiH2SiH3 (Me-amd is N,N'-dimethylacetamidinate, C4H9N2) (Cp is cyclopentadienyl, C5H5)", "ωB97M-V": 139.8, "PW6B95-D3(BJ)": 144.0, "PBE0-D3(BJ)": 142.3, "r²SCAN-D4": 151.7}, {"member": "Sc(Me-amd)Cp2 + SiH2Cl2 → ScCp2Cl + SiH2ClN(C(CH3)(NCH3))(CH3) (Me-amd is N,N'-dimethylacetamidinate, C4H9N2) (Cp is cyclopentadienyl, C5H5)", "ωB97M-V": -2.5, "PW6B95-D3(BJ)": -9.5, "PBE0-D3(BJ)": -9.4, "r²SCAN-D4": -1.7}, {"member": "Sc(Me-amd)Cp2 + SiH3N(CH3)2 → Sc(N(CH3)2)Cp2 + SiH3N(C(CH3)(NCH3))(CH3) (Me-amd is N,N'-dimethylacetamidinate, C4H9N2) (Cp is cyclopentadienyl, C5H5)", "ωB97M-V": 112.1, "PW6B95-D3(BJ)": 106.8, "PBE0-D3(BJ)": 110.2, "r²SCAN-D4": 109.1}, {"member": "Sc(Me-amd)Cp2 + SiH4 → Sc(SiH3)Cp2 + HMe-amd (Me-amd is N,N'-dimethylacetamidinate, C4H9N2) (Cp is cyclopentadienyl, C5H5)", "ωB97M-V": 180.5, "PW6B95-D3(BJ)": 176.0, "PBE0-D3(BJ)": 165.7, "r²SCAN-D4": 182.7}, {"member": "Sc(Me-amd)Cp2 + Zn(C2H5)2 → Sc(C2H5)Cp2 + Zn(Me-amd)(C2H5) (Me-amd is N,N'-dimethylacetamidinate, C4H9N2) (Cp is cyclopentadienyl, C5H5)", "ωB97M-V": 104.9, "PW6B95-D3(BJ)": 100.5, "PBE0-D3(BJ)": 103.4, "r²SCAN-D4": 100.1}], "agreement": {"margin": 4.0, "all methods": {"on_each_member's_sign": {"agree": 13, "disagree": 0, "too_close_to_tell": 2}, "on_each_pair's_order": {"agree": 103, "disagree": 0, "too_close_to_tell": 2}}, "PW6B95-D3(BJ) against ωB97M-V": {"on_each_member's_sign": {"agree": 13, "disagree": 0, "too_close_to_tell": 2}, "on_each_pair's_order": {"agree": 104, "disagree": 0, "too_close_to_tell": 1}, "mean_difference": -3.05, "mean_absolute_difference_as_percent_of_the_mean_size": 5.7, "mean_absolute_difference_in_changes_between_members_as_percent_of_their_mean_size": 4.5}, "PBE0-D3(BJ) against ωB97M-V": {"on_each_member's_sign": {"agree": 13, "disagree": 0, "too_close_to_tell": 2}, "on_each_pair's_order": {"agree": 104, "disagree": 0, "too_close_to_tell": 1}, "mean_difference": -3.55, "mean_absolute_difference_as_percent_of_the_mean_size": 7.2, "mean_absolute_difference_in_changes_between_members_as_percent_of_their_mean_size": 7.5}, "r²SCAN-D4 against ωB97M-V": {"on_each_member's_sign": {"agree": 13, "disagree": 0, "too_close_to_tell": 2}, "on_each_pair's_order": {"agree": 103, "disagree": 0, "too_close_to_tell": 2}, "mean_difference": 0.127, "mean_absolute_difference_as_percent_of_the_mean_size": 5.5, "mean_absolute_difference_in_changes_between_members_as_percent_of_their_mean_size": 6.4}}}, {"quantity": "the enthalpy of the fastest path's highest saddle over the free reactants at 298 K, in kJ/mol", "methods_and_checks": ["Single points in def2-TZVPD in PySCF, on ωB97X-D3(BJ) structures (or in a few cases ωB97X-V's) that the learned potential OrbMol-v2 proposed, with harmonic thermal terms. Each is one reaction of free molecules in the gas, which was listed by rule, and the pair may react faster in another way. Against measurements on small molecules, ωB97M-V missed three of our five marks. Its reaction enthalpies are off by 7 kJ/mol on average (8%) in 27 cases with no transition metal, which passed, and by 20 (24%) in 14 with one, which missed. Its 16 rates of abstraction are off threefold on average, which passed. Its 12 other rates are off twentyfold, and their changes between like cases by 106%, which missed. The worst are its only two of transition metals: Ti(NMe2)4 with NH3 is ten million times too slow, for no known reason, and Fe(CO)4 with H2, which changes spin, 20,000 times too fast. Its 20 activation energies are off by 7 kJ/mol (42%), which missed. In that order CCSD(T), which lacks that Ti case, is off by 6%, 16%, elevenfold, eightfold and 21%. Four more cases have no calculated rate. Nearly all the rates are of silanes and germanes, and none is of Mo, W, Ru, Rh or Ir, nor of an exchange between centres, a silylation, an addition to an oxo or a transfer of O."], "members": [{"member": "Sc(Me-amd)Cp2 + Al(CH3)3 → Sc(CH3)Cp2 + Al(Me-amd)(CH3)2 (Me-amd is N,N'-dimethylacetamidinate, C4H9N2) (Cp is cyclopentadienyl, C5H5)", "note": "Its own record has doubts.", "ωB97M-V": -0.9, "PW6B95-D3(BJ)": -10.8, "PBE0-D3(BJ)": 7.7, "r²SCAN-D4": 9.3}, {"member": "Sc(Me-amd)Cp2 + BH3 → ScHCp2 + BH2N(C(CH3)(NCH3))(CH3) (Me-amd is N,N'-dimethylacetamidinate, C4H9N2) (Cp is cyclopentadienyl, C5H5)", "note": "Its own record has doubts.", "ωB97M-V": 40.2, "PW6B95-D3(BJ)": 34.9, "PBE0-D3(BJ)": 39.9, "r²SCAN-D4": 44.2}, {"member": "Sc(Me-amd)Cp2 + CH3OH → Sc(CH3O)Cp2 + HMe-amd (Me-amd is N,N'-dimethylacetamidinate, C4H9N2) (Cp is cyclopentadienyl, C5H5)", "note": "Its own record has doubts.", "ωB97M-V": -15.8, "PW6B95-D3(BJ)": -14.9, "PBE0-D3(BJ)": -12.0, "r²SCAN-D4": -19.3}, {"member": "Sc(Me-amd)Cp2 + HCl → ScCp2Cl + HMe-amd (Me-amd is N,N'-dimethylacetamidinate, C4H9N2) (Cp is cyclopentadienyl, C5H5)", "note": "Its own record has doubts.", "ωB97M-V": -17.1, "PW6B95-D3(BJ)": -15.2, "PBE0-D3(BJ)": -18.4, "r²SCAN-D4": -16.9}, {"member": "Sc(Me-amd)Cp2 + HI → ScCp2I + HMe-amd (Me-amd is N,N'-dimethylacetamidinate, C4H9N2) (Cp is cyclopentadienyl, C5H5)", "note": "Its own record has doubts.", "ωB97M-V": -10.6, "PW6B95-D3(BJ)": -12.1, "PBE0-D3(BJ)": -10.5, "r²SCAN-D4": -7.0}, {"member": "Sc(Me-amd)Cp2 + N2H4 → Sc(NH2NH)Cp2 + HMe-amd (Me-amd is N,N'-dimethylacetamidinate, C4H9N2) (Cp is cyclopentadienyl, C5H5)", "note": "Its own record has doubts.", "ωB97M-V": -10.9, "PW6B95-D3(BJ)": -8.4, "PBE0-D3(BJ)": -19.7, "r²SCAN-D4": -26.7}, {"member": "Sc(Me-amd)Cp2 + Si2H6 → Sc(SiH3)Cp2 + SiH3N(C(CH3)(NCH3))(CH3) (Me-amd is N,N'-dimethylacetamidinate, C4H9N2) (Cp is cyclopentadienyl, C5H5)", "note": "Its own record has doubts.", "ωB97M-V": 84.2, "PW6B95-D3(BJ)": 61.9, "PBE0-D3(BJ)": 75.9, "r²SCAN-D4": 86.9}, {"member": "Sc(Me-amd)Cp2 + Si2H6 → ScHCp2 + CH3NC(CH3)N(CH3)SiH2SiH3 (Me-amd is N,N'-dimethylacetamidinate, C4H9N2) (Cp is cyclopentadienyl, C5H5)", "ωB97M-V": 58.5, "PW6B95-D3(BJ)": 49.6, "PBE0-D3(BJ)": 48.9, "r²SCAN-D4": 55.1}, {"member": "Sc(Me-amd)Cp2 + SiH2Cl2 → ScCp2Cl + SiH2ClN(C(CH3)(NCH3))(CH3) (Me-amd is N,N'-dimethylacetamidinate, C4H9N2) (Cp is cyclopentadienyl, C5H5)", "ωB97M-V": 9.0, "PW6B95-D3(BJ)": 2.6, "PBE0-D3(BJ)": 8.3, "r²SCAN-D4": 14.5}, {"member": "Sc(Me-amd)Cp2 + SiH3N(CH3)2 → Sc(N(CH3)2)Cp2 + SiH3N(C(CH3)(NCH3))(CH3) (Me-amd is N,N'-dimethylacetamidinate, C4H9N2) (Cp is cyclopentadienyl, C5H5)", "ωB97M-V": 59.0, "PW6B95-D3(BJ)": 50.0, "PBE0-D3(BJ)": 69.0, "r²SCAN-D4": 65.2}, {"member": "Sc(Me-amd)Cp2 + SiH4 → Sc(SiH3)Cp2 + HMe-amd (Me-amd is N,N'-dimethylacetamidinate, C4H9N2) (Cp is cyclopentadienyl, C5H5)", "ωB97M-V": 124.5, "PW6B95-D3(BJ)": 110.6, "PBE0-D3(BJ)": 98.9, "r²SCAN-D4": 101.5}], "agreement": {"margin": 4.0, "all methods": {"on_each_member's_sign": {"agree": 9, "disagree": 1, "too_close_to_tell": 1}, "on_each_pair's_order": {"agree": 45, "disagree": 2, "too_close_to_tell": 8}}, "PW6B95-D3(BJ) against ωB97M-V": {"on_each_member's_sign": {"agree": 9, "disagree": 0, "too_close_to_tell": 2}, "on_each_pair's_order": {"agree": 48, "disagree": 0, "too_close_to_tell": 7}, "mean_difference": -6.54, "mean_absolute_difference_as_percent_of_the_mean_size": 19.2, "mean_absolute_difference_in_changes_between_members_as_percent_of_their_mean_size": 15.9}, "PBE0-D3(BJ) against ωB97M-V": {"on_each_member's_sign": {"agree": 10, "disagree": 0, "too_close_to_tell": 1}, "on_each_pair's_order": {"agree": 48, "disagree": 1, "too_close_to_tell": 6}, "mean_difference": -2.92, "mean_absolute_difference_as_percent_of_the_mean_size": 17.9, "mean_absolute_difference_in_changes_between_members_as_percent_of_their_mean_size": 20.5}, "r²SCAN-D4 against ωB97M-V": {"on_each_member's_sign": {"agree": 10, "disagree": 0, "too_close_to_tell": 1}, "on_each_pair's_order": {"agree": 50, "disagree": 2, "too_close_to_tell": 3}, "mean_difference": -1.21, "mean_absolute_difference_as_percent_of_the_mean_size": 18.1, "mean_absolute_difference_in_changes_between_members_as_percent_of_their_mean_size": 20.0}}}]}